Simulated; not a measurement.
{"formula": "Bi2F7", "space_group": "P2_1/m", "property": "band gap", "method": {"name": "HSE06, without phonons or spin–orbit coupling, but for the values that name the coupling", "program": "dft", "known_error": "In our tests on 150 semiconductors to which it gave 1 to 4 eV, HSE06 missed the measured gap by 0.3 eV on average, and was up to about 1 eV too narrow in ionic ones."}, "notes": ["The change that spin–orbit coupling makes to the gap is from HSE06 made self-consistent with it.", "In our tests on 16 gaps under 4 eV, HSE06 with the coupling was 0.2 eV narrower than measured on average, and it can be 1 eV narrower in an ionic crystal.", "Coordinates of k are in the reciprocal axes of the conventional cell."], "caution": "The crystal's structure or ground state is in some doubt; see the notes after the results.", "structure": {"cell": {"a": 4.486, "b": 10.826, "c": 10.792, "beta": 92.42}, "sites": [["Bi", "2e", 0.1141, 0.25, 0.4745], ["Bi", "2e", 0.7021, 0.25, 0.0825], ["Bi", "4f", 0.3116, 0.5626, 0.2228], ["F", "2e", 0.4278, 0.25, 0.9161], ["F", "2e", 0.394, 0.25, 0.6257], ["F", "2e", 0.8393, 0.25, 0.3239], ["F", "2e", 0.9074, 0.25, 0.7786], ["F", "4f", 0.138, 0.0009, 0.7728], ["F", "4f", 0.123, 0.6165, 0.4466], ["F", "4f", 0.2029, 0.5795, 0.0298], ["F", "4f", 0.3542, 0.1152, 0.3992], ["F", "4f", 0.337, 0.131, 0.143]], "relaxed_in": "r²SCAN+rVV10", "starting_structure": "a guess, made by putting other elements into another crystal's structure, and relaxing or resizing it with learned potentials"}, "values": {"band_gap_eV": 2.8, "gap_type": "indirect", "valence_top_at": "zone-boundary point k = (0.5, 0, 0)", "conduction_bottom_at": "Γ", "least_direct_gap_eV": 2.91, "least_direct_gap_at": "zone-boundary point k = (0.5, 0, 0)", "band_gap_with_spin_orbit_eV": 2.89, "least_direct_gap_with_spin_orbit_eV": 2.99}, "ground_state": {"method": "r²SCAN+rVV10", "program": "dft", "energy_above_hull_meV_per_atom": 16, "band_gap_eV": 1.95, "band_gap_with_spin_orbit_eV": 2.03, "magnetic_order": "none"}, "notes_on_the_results": {"notes": ["The remaining notes are on the crystal's structure and ground state.", "The crystal's relaxation moved far from the starting structure."]}, "run_times": {"this_property": ["HSE06 single point with band energies, 2 runs (36 atoms): 25 s (8 k-points, bands at 1 k-point) and 48 s (20 k-points, bands at 6 k-points) on 16 vCPUs (AMD EPYC).", "HSE06+SOC single point with band energies (36 atoms, 8 k-points, bands at 1 k-point): 2.1 min on 32 vCPUs (AMD EPYC).", "Together these used 86 vCPU-minutes."]}}